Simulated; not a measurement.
{"material": "Fm-3m Cu(111) on C2/m Ga₂O₃(100)", "family": "metals on semiconductors and insulators", "design": {"substrate": "Ga2O3", "film": "Cu", "fit": 1}, "method": "One abrupt interface between two stoichiometric slabs in vacuum, at 0 K, with the film strained to the substrate. Indices are on the axes of each space group's standard setting. Each crystal was relaxed beforehand in r²SCAN+rVV10 in VASP. The learned potential PET-MAD ranked its faces and endings, and with D3 chose the arrangement, and but for magnetic metals and some other magnets set the film's thinning and inner displacements and each slab's far face, which DFT holds as they are. r²SCAN+rVV10 in our DFT code (PAW, 480 eV, dipole correction) relaxed up to 6 Å on each side of the interface, and the same atoms of each slab alone, for up to three pairs of endings. The values are those of the pair with the highest work of separation less the cost of its two cuts, which is the potential's less what the bare slabs gain in DFT. Band edges are those of the unstrained bulk crystals in HSE06, plus any spin–orbit shift from r²SCAN in VASP, lined up by the atoms' potentials in each slab's middle, and followed to the interface along any field there.", "check_against_measurements": {"summary": "The barriers were compared with published measurements on 249 pairs, whatever face was measured and with a pair's two barriers related by its measured gap, and were 0.45 eV off for electrons and 0.53 for holes (root mean square), with the largest misses on wide gaps. Their differences between two substrates under one metal beat predicting none, though for electrons only narrowly without the gaps of over 5 eV, but those between two metals on one substrate didn't: they were 0.44 eV off against 0.38, though 70% of those measured at 0.2 eV or more had the right sign. The works were compared with those of 62 pairs, mostly from liquid drops on ceramics or glass and then raised by 28% (the median by which the solid metals' calculated surface energies exceed their liquids' measured surface tensions), and were 0.76 J/m² too high on average, most of all on nitrides, SiC and diamond, and their differences were worse than predicting none (1.04 against 0.54 J/m²). The dipole is unchecked. Where two metals' barriers were calculated to differ by 0.65 eV or more, the measured difference was typically a third of that, so a ranking of metals is the calculation's, and may not hold in real contacts. The 25 electron barriers that were calculated at 0.6 eV or less, with 1.5 eV or more for holes, were 0.5 eV too low on average. About a fifth of the library was added after this comparison: most of its magnets, ordered alloys and semimetals, every crystal of over 24 atoms, and those with Pr, Nd or a noble gas. Eleven electron barriers with those metals, seven of them Cr's, were then 0.77 eV off, or 0.43 without Cr on BN, which was 2.2 eV too low. Three more were stopped unfinished.", "properties": {"electron barrier": {"bar": "missed, with an error in a change of substrate of 0.63 eV, against a bar of 0.40 and 1.31 for predicting no change", "least_change_taken_as_resolved": "0.65 eV"}, "hole barrier": {"bar": "missed, with an error in a change of substrate of 0.80 eV, against a bar of 0.40 and 1.71 for predicting no change", "least_change_taken_as_resolved": "0.8 eV"}}, "failed": {"a barrier's change between two metals on one substrate": "an error of 0.44 eV, against a bar of 0.40 and 0.38 for predicting no change", "work of separation": "an error in a change of 1.04 J/m², against a bar of 0.45 and 0.54 for predicting no change"}}, "warnings": ["Nothing tests how far the two crystals would react in time, or whether this interface could be grown. Other faces, endings or oxygen contents can give very different values."], "caution": "Some of these results are doubtful; see the notes after them.", "substrate": {"formula": "Ga2O3", "space_group": "C2/m", "lattice_lengths_A": [12.235, 3.04, 5.807], "face": "(100)", "cells_in_the_ending": 1, "outer_planes_before_relaxing": "GaO₂, Ga at 1.0 Å, O₂ at 2.1 Å", "on_the_relaxed_bare_face": "each element's outermost atom lies at a depth of 0.0 Å for O and 0.3 Å for Ga", "hse06_gap_eV": 4.17, "r2scan_rvv10_gap_without_spin_orbit_coupling_eV": 2.97, "spin_orbit_coupling_included": true, "bare_ionisation_energy_eV": 8.13, "bare_electron_affinity_eV": 3.97}, "film": {"formula": "Cu", "space_group": "Fm-3m", "lattice_lengths_A": [3.569, 3.569, 3.569], "face": "(111)", "cells_in_the_ending": 1, "outer_planes_before_relaxing": "Cu, Cu at 2.1 Å", "note": "The lattice lengths are the unstrained crystal's, and the bare levels the strained film's.", "bare_work_function_eV": 5.0}, "fit": "10 cells of Cu(111) on 3 of Ga₂O₃(100), with [2-31] along [011], in 53.0 Å² and 180 atoms; the film is strained by +0.9% and −4.9% in the plane and +1.4% along its normal", "values": {"electron_barrier_eV": 0.56, "hole_barrier_eV": 3.61, "work_of_separation_J_per_m2": 0.82, "shortest_distance_across_A": 2.25, "interface_dipole_eV": 0.48}, "standard_errors": {}, "definitions": {"electron_barrier_eV": "The substrate's conduction edge less the Fermi level.", "hole_barrier_eV": "The Fermi level less the substrate's valence edge.", "work_of_separation_J_per_m2": "The energy to part the interface into two relaxed slabs, with the film still strained.", "shortest_distance_across_A": "The shortest distance between an atom of the substrate and one of the film.", "interface_dipole_eV": "How far joining raises the film's levels against the substrate's, from where a common vacuum level puts them."}, "search": ["the learned potential PET-MAD, with D3's dispersion, relaxed 32 placings, and has a work of separation of 1.07 J/m² for this one", "Ga₂O₃ ends, before relaxing and in one cell of its face, in GaO₂, Ga at 1.0 Å, O₂ at 2.1 Å"], "other_endings": [], "bonding": "shortest distance across 2.25 Å (Cu–O, the film's atom first); contacts within 1.17 times their covalent radii and 0.7 Å of both atoms' shortest: Cu–O 7.6 per nm² at 2.25–2.31 Å, Cu–Ga 5.7 per nm² at 2.60–2.74 Å", "structure": {"cell_A": [[3.04, 5.807, 0.0], [-6.079, 5.807, 0.0], [0.0, 0.0, 48.0]], "symbols": "O O Ga Ga O O Ga Ga O O O O Ga Ga O O Ga Ga O O O O Ga Ga O O Ga Ga O O O O Ga Ga O O Ga Ga O O O O Ga Ga O O Ga Ga O O O O Ga Ga O O Ga Ga O O O O Ga Ga O O Ga Ga O O O O Ga Ga O O Ga Ga O O O O Ga Ga O O Ga Ga O O O O Ga Ga O O Ga Ga O O O O Ga Ga O O Ga Ga O O O O Ga Ga O O Ga Ga O O Cu Cu Cu Cu Cu Cu Cu Cu Cu Cu Cu Cu Cu Cu Cu Cu Cu Cu Cu Cu Cu Cu Cu Cu Cu Cu Cu Cu Cu Cu Cu Cu Cu Cu Cu Cu Cu Cu Cu Cu Cu Cu Cu Cu Cu Cu Cu Cu Cu Cu Cu Cu Cu Cu Cu Cu Cu Cu Cu Cu", "substrate_atoms": 120, "positions_from_the_learned_potential_A": [[-1.52, 7.03, 6.79], [-4.56, 4.52, 6.81], [-3.04, 11.58, 7.07], [-1.52, 8.67, 7.67], [-3.04, 8.66, 8.73], [-3.04, 5.8, 8.96], [-4.56, 5.77, 9.97], [-3.04, 2.96, 10.68], [-1.52, 9.96, 10.81], [-1.52, 7.38, 10.88], [-3.04, 8.56, 12.7], [-0.0, 5.95, 12.79], [-1.52, 7.16, 12.87], [-3.04, 10.15, 13.68], [-1.52, 10.11, 14.71], [-1.52, 7.29, 14.8], [-3.04, 7.25, 15.84], [-4.56, 4.43, 16.64], [-3.04, 11.45, 16.72], [-3.04, 8.84, 16.81], [-1.52, 10.01, 18.64], [-1.52, 7.41, 18.73], [-3.04, 8.62, 18.81], [-4.56, 5.8, 19.62], [-3.04, 11.56, 20.66], [-3.04, 8.75, 20.74], [-1.52, 8.71, 21.78], [-0.0, 5.89, 22.59], [-1.52, 7.1, 22.67], [-4.56, 4.49, 22.75], [-3.04, 11.47, 24.6], [-3.04, 3.06, 24.69], [-1.52, 10.07, 24.73], [-3.04, 7.26, 25.51], [-1.52, 7.24, 26.57], [-4.56, 4.38, 26.7], [-3.04, 10.17, 27.71], [-1.52, 7.26, 28.46], [-3.06, 8.55, 28.65], [-3.02, 5.97, 28.67], [-4.56, 7.03, 6.79], [1.52, 4.52, 6.81], [-0.0, 5.78, 7.07], [-4.56, 8.67, 7.67], [-0.0, 2.85, 8.73], [-3.04, 11.61, 8.96], [1.52, 5.77, 9.97], [-3.04, 8.76, 10.68], [1.52, 4.15, 10.81], [-4.56, 7.38, 10.88], [0.0, 2.75, 12.7], [-3.04, 5.95, 12.79], [-4.56, 7.16, 12.87], [0.0, 4.34, 13.68], [1.52, 4.3, 14.71], [-4.56, 7.29, 14.8], [0.0, 1.44, 15.84], [1.52, 4.43, 16.64], [0.0, 5.64, 16.72], [0.0, 3.03, 16.81], [1.52, 4.21, 18.64], [-4.56, 7.41, 18.73], [0.0, 2.81, 18.81], [1.52, 5.8, 19.62], [0.0, 5.76, 20.66], [0.0, 2.94, 20.74], [-4.56, 8.71, 21.78], [-3.04, 5.89, 22.59], [-4.56, 7.1, 22.67], [1.52, 4.49, 22.75], [0.0, 5.66, 24.61], [-3.04, 8.87, 24.68], [1.52, 4.27, 24.72], [-0.01, 1.45, 25.54], [-4.56, 7.23, 26.57], [1.53, 4.38, 26.69], [0.0, 4.36, 27.68], [-4.56, 7.25, 28.46], [0.03, 2.77, 28.66], [0.01, 0.16, 28.67], [1.52, 7.03, 6.79], [-1.52, 4.52, 6.81], [-3.04, 5.78, 7.07], [-1.52, 2.87, 7.67], [-0.0, 8.66, 8.73], [-0.0, 5.8, 8.96], [-1.52, 5.77, 9.97], [-0.0, 2.96, 10.68], [-1.52, 4.15, 10.81], [-1.52, 1.57, 10.88], [0.0, 8.56, 12.7], [-0.0, 0.14, 12.79], [1.52, 7.16, 12.87], [-3.04, 4.34, 13.68], [-1.52, 4.3, 14.71], [-1.52, 1.48, 14.8], [0.0, 7.25, 15.84], [-1.52, 4.43, 16.64], [-3.04, 5.64, 16.72], [-3.04, 3.03, 16.81], [-1.52, 4.21, 18.64], [-1.52, 1.6, 18.73], [0.0, 8.62, 18.81], [-1.52, 5.8, 19.62], [-3.04, 5.76, 20.66], [-3.04, 2.94, 20.74], [-1.52, 2.9, 21.78], [-0.0, 0.08, 22.59], [1.52, 7.1, 22.67], [-1.52, 4.49, 22.75], [-3.04, 5.66, 24.6], [-0.0, 3.06, 24.7], [-1.52, 4.27, 24.72], [0.01, 7.26, 25.53], [1.52, 7.23, 26.62], [-1.53, 4.38, 26.68], [-3.04, 4.35, 27.71], [1.52, 7.26, 28.53], [-0.01, 8.55, 28.64], [-0.03, 5.93, 28.68], [1.4, 5.91, 41.21], [-0.27, 0.49, 39.16], [2.32, 4.94, 37.11], [1.24, 5.9, 35.06], [-0.43, 0.47, 33.06], [2.15, 4.95, 30.95], [-2.25, 2.43, 41.21], [-0.88, 2.81, 39.16], [-1.33, 1.46, 37.11], [-2.39, 2.42, 35.06], [-1.02, 2.83, 33.02], [1.53, 7.25, 31.11], [-0.43, 4.17, 41.21], [0.95, 4.55, 39.16], [0.5, 3.2, 37.11], [-0.57, 4.18, 35.03], [0.77, 4.55, 32.91], [0.29, 3.17, 30.82], [-1.64, 8.81, 41.21], [-3.31, 3.39, 39.16], [-0.72, 7.84, 37.11], [-1.79, 8.81, 35.05], [-3.46, 3.39, 33.03], [-0.9, 7.84, 31.01], [-2.86, 4.75, 41.21], [-1.48, 5.13, 39.16], [-1.93, 3.78, 37.11], [-2.99, 4.75, 35.05], [-1.64, 5.15, 32.91], [-2.12, 3.74, 30.96], [-1.03, 6.49, 41.21], [0.34, 6.88, 39.16], [-0.11, 5.52, 37.11], [-1.2, 6.49, 35.05], [0.15, 6.86, 33.05], [-0.28, 5.53, 30.81], [-5.29, 5.33, 41.21], [-3.92, 5.71, 39.16], [-4.37, 4.36, 37.11], [-5.43, 5.32, 35.06], [-4.06, 5.72, 33.01], [-4.54, 4.34, 31.04], [-3.47, 7.07, 41.21], [-2.09, 7.46, 39.16], [-2.54, 6.1, 37.11], [-3.62, 7.08, 35.04], [-2.28, 7.45, 32.96], [-2.75, 6.07, 30.84], [0.18, 1.85, 41.21], [-4.52, 8.04, 39.16], [-4.97, 6.68, 37.11], [0.04, 1.85, 35.05], [-4.69, 8.05, 32.94], [-5.17, 6.66, 31.0], [-4.07, 9.4, 41.21], [-2.7, 9.78, 39.16], [-3.15, 8.42, 37.11], [1.85, 3.59, 35.03], [-2.88, 9.77, 32.99], [-3.32, 8.44, 30.84]], "relaxed_positions_A": [[-1.52, 7.03, 6.79], [-4.56, 4.52, 6.81], [-3.04, 11.58, 7.07], [-1.52, 8.67, 7.67], [-3.04, 8.66, 8.73], [-3.04, 5.8, 8.96], [-4.56, 5.77, 9.97], [-3.04, 2.96, 10.68], [-1.52, 9.96, 10.81], [-1.52, 7.38, 10.88], [-3.04, 8.56, 12.7], [0.0, 5.95, 12.79], [-1.52, 7.16, 12.87], [-3.04, 10.15, 13.68], [-1.52, 10.11, 14.71], [-1.52, 7.29, 14.8], [-3.04, 7.25, 15.84], [-4.56, 4.43, 16.64], [-3.04, 11.45, 16.72], [-3.04, 8.84, 16.81], [-1.52, 10.01, 18.64], [-1.52, 7.41, 18.73], [-3.04, 8.62, 18.81], [-4.56, 5.8, 19.62], [-3.04, 11.56, 20.66], [-3.04, 8.75, 20.74], [-1.52, 8.71, 21.78], [0.0, 5.89, 22.59], [-1.52, 7.1, 22.67], [-4.56, 4.49, 22.75], [-3.04, 11.47, 24.58], [-3.04, 3.06, 24.65], [-1.52, 10.07, 24.74], [-3.04, 7.26, 25.52], [-1.52, 7.24, 26.55], [-4.56, 4.38, 26.67], [-3.04, 10.17, 27.71], [-1.52, 7.27, 28.47], [-3.05, 8.55, 28.63], [-3.03, 5.98, 28.65], [-4.56, 7.03, 6.79], [1.52, 4.52, 6.81], [-0.0, 5.78, 7.07], [-4.56, 8.67, 7.67], [-0.0, 2.85, 8.73], [-3.04, 11.61, 8.96], [1.52, 5.77, 9.97], [-3.04, 8.76, 10.68], [1.52, 4.15, 10.81], [-4.56, 7.38, 10.88], [0.0, 2.75, 12.7], [-3.04, 5.95, 12.79], [-4.56, 7.16, 12.87], [0.0, 4.34, 13.68], [1.52, 4.3, 14.71], [-4.56, 7.29, 14.8], [0.0, 1.44, 15.84], [1.52, 4.43, 16.64], [0.0, 5.64, 16.72], [0.0, 3.03, 16.81], [1.52, 4.21, 18.64], [-4.56, 7.41, 18.73], [0.0, 2.81, 18.81], [1.52, 5.8, 19.62], [0.0, 5.76, 20.66], [0.0, 2.94, 20.74], [-4.56, 8.71, 21.78], [-3.04, 5.89, 22.59], [-4.56, 7.1, 22.67], [1.52, 4.49, 22.75], [0.0, 5.67, 24.58], [-3.04, 8.87, 24.64], [1.52, 4.26, 24.74], [-0.01, 1.45, 25.54], [-4.56, 7.24, 26.55], [1.52, 4.38, 26.67], [-0.0, 4.37, 27.69], [-4.56, 7.26, 28.47], [0.03, 2.77, 28.65], [0.0, 0.17, 28.63], [1.52, 7.03, 6.79], [-1.52, 4.52, 6.81], [-3.04, 5.78, 7.07], [-1.52, 2.87, 7.67], [-0.0, 8.66, 8.73], [-0.0, 5.8, 8.96], [-1.52, 5.77, 9.97], [-0.0, 2.96, 10.68], [-1.52, 4.15, 10.81], [-1.52, 1.57, 10.88], [0.0, 8.56, 12.7], [0.0, 0.14, 12.79], [1.52, 7.16, 12.87], [-3.04, 4.34, 13.68], [-1.52, 4.3, 14.71], [-1.52, 1.48, 14.8], [0.0, 7.25, 15.84], [-1.52, 4.43, 16.64], [-3.04, 5.64, 16.72], [-3.04, 3.03, 16.81], [-1.52, 4.21, 18.64], [-1.52, 1.6, 18.73], [0.0, 8.62, 18.81], [-1.52, 5.8, 19.62], [-3.04, 5.76, 20.66], [-3.04, 2.94, 20.74], [-1.52, 2.9, 21.78], [0.0, 0.08, 22.59], [1.52, 7.1, 22.67], [-1.52, 4.49, 22.75], [-3.04, 5.66, 24.57], [-0.0, 3.06, 24.65], [-1.52, 4.26, 24.74], [0.01, 7.26, 25.54], [1.52, 7.24, 26.59], [-1.52, 4.38, 26.67], [-3.04, 4.37, 27.71], [1.52, 7.27, 28.53], [-0.01, 8.55, 28.6], [-0.03, 5.95, 28.67], [1.42, 5.87, 41.33], [-0.24, 0.45, 39.28], [2.35, 4.9, 37.23], [1.26, 5.88, 35.15], [-0.43, 0.47, 33.13], [2.15, 4.96, 31.02], [-2.22, 2.39, 41.33], [-0.85, 2.77, 39.28], [-1.3, 1.42, 37.23], [-2.37, 2.4, 35.15], [-1.03, 2.82, 33.09], [1.52, 7.25, 31.14], [-0.4, 4.13, 41.33], [0.97, 4.51, 39.28], [0.52, 3.16, 37.23], [-0.55, 4.16, 35.12], [0.77, 4.55, 32.99], [0.29, 3.18, 30.88], [-1.62, 8.78, 41.33], [-3.28, 3.35, 39.28], [-0.69, 7.8, 37.23], [-1.77, 8.79, 35.14], [-3.46, 3.38, 33.11], [-0.91, 7.84, 31.07], [-2.83, 4.71, 41.33], [-1.46, 5.09, 39.28], [-1.91, 3.74, 37.23], [-2.97, 4.73, 35.14], [-1.64, 5.14, 32.99], [-2.14, 3.75, 31.02], [-1.01, 6.45, 41.33], [0.37, 6.84, 39.28], [-0.08, 5.48, 37.23], [-1.18, 6.46, 35.14], [0.16, 6.86, 33.11], [-0.28, 5.54, 30.87], [-5.26, 5.29, 41.33], [-3.89, 5.67, 39.28], [-4.34, 4.32, 37.23], [-5.41, 5.3, 35.15], [-4.07, 5.71, 33.08], [-4.55, 4.35, 31.09], [-3.44, 7.03, 41.33], [-2.07, 7.42, 39.28], [-2.52, 6.06, 37.23], [-3.6, 7.06, 35.13], [-2.28, 7.45, 33.04], [-2.75, 6.08, 30.9], [0.21, 1.81, 41.33], [-4.5, 8.0, 39.28], [-4.95, 6.64, 37.23], [0.06, 1.83, 35.15], [-4.69, 8.05, 33.03], [-5.17, 6.67, 31.07], [-4.05, 9.36, 41.33], [-2.67, 9.74, 39.28], [-3.12, 8.38, 37.23], [1.87, 3.57, 35.12], [-2.87, 9.77, 33.07], [-3.34, 8.44, 30.91]], "largest_force_eV_per_A": 0.057}, "notes_on_the_results": {"known_limit": "Against measurements of liquid metals on crystals with a gap, this method's works of separation did worse than predicting no change. They are those of ideal, clean faces, and can be many times the measured ones, above all on diamond, SiC and nitrides. Our DFT code often warns that a k-mesh, which is shifted off Γ, lacks the crystal's symmetry. For 107 bulk crystals with that warning, the HSE06 gaps were within 0.1 eV of VASP's. Its effect on the slabs is untested. "}, "run_times": ["structure search with the learned potential PET-MAD and D3 (180 atoms): 515 s on 16 vCPUs (AMD EPYC).", "r²SCAN+rVV10 potentials and edges of a bulk crystal in our DFT code (10 atoms): 6 s on 16 vCPUs (AMD EPYC).", "HSE06 band edges of a bulk crystal in our DFT code (10 atoms): 10 s on 16 vCPUs (AMD EPYC).", "r²SCAN+rVV10 relaxation of a slab in our DFT code, 3 runs (60 to 180 atoms): 128 to 858 s each on 16 vCPUs (AMD EPYC, Intel Xeon).", "r²SCAN+rVV10 single point of a slab in our DFT code (180 atoms): 618 s on 60 vCPUs (Intel Xeon).", "r²SCAN+rVV10 single point of a slab in our DFT code, 2 runs (60 to 120 atoms): 80 to 122 s each on 16 vCPUs (AMD EPYC)."]}